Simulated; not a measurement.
{"formula": "Sr2TaN3", "space_group": "Cmc2_1", "property": "infrared spectrum", "method": {"name": "r²SCAN, from the harmonic vibrations at Γ and the Born charges", "program": "dft", "known_error": "In our tests of r²SCAN on 200 measured infrared and Raman lines of 41 crystals, half of the frequencies were within 1.6% and nine in ten within 7%, soft ones worst, but no intensity was compared with a measurement."}, "notes": ["By symmetry, the optical modes are 8A2, seen in Raman spectra alone; and 9A1 + 7B1 + 9B2, seen in both Raman and infrared spectra.", "Only a few kinds of bond are examined in naming a mode's motion, so it may also stretch others.", "The lines are at their harmonic, transverse frequencies. Stability away from Γ wasn't calculated. Intensities are areas, averaged over directions and for a mole of the formula as it's written. A relative one has the largest as 100, and is null where symmetry forbids the line. Brackets give the direction of the field that is absorbed. Only the main shares of the kinetic energy are given.", "The values leave out spin–orbit coupling.", "The remaining notes are on the crystal's structure and ground state.", "The gap in r²SCAN is typically 20 to 30% too narrow, by our tests."], "values": {"infrared_active_lines": 25, "strongest_line_cm-1": 656, "its_intensity_km_per_mol": 1773, "total_intensity_km_per_mol": 6226, "highest_polar_longitudinal_frequency_cm-1": 887, "lines": [{"frequency_cm-1": 102, "symmetry": "A2", "relative_intensity": null, "raman_active": true, "kinetic_energy": "Sr 72%, Ta 15%"}, {"frequency_cm-1": 105, "symmetry": "A1 (∥ c)", "relative_intensity": 0, "raman_active": true, "kinetic_energy": "Sr 59%, Ta 32%"}, {"frequency_cm-1": 125, "symmetry": "B1 (∥ a)", "relative_intensity": 0, "raman_active": true, "kinetic_energy": "Sr 97%"}, {"frequency_cm-1": 129, "symmetry": "A2", "relative_intensity": null, "raman_active": true, "kinetic_energy": "Sr 85%"}, {"frequency_cm-1": 132, "symmetry": "B2 (∥ b)", "relative_intensity": 1, "raman_active": true, "kinetic_energy": "Sr 79%, Ta 18%"}, {"frequency_cm-1": 133, "symmetry": "A1 (∥ c)", "relative_intensity": 9, "raman_active": true, "kinetic_energy": "Sr 57%, Ta 35%"}, {"frequency_cm-1": 135, "symmetry": "A2", "relative_intensity": null, "raman_active": true, "kinetic_energy": "Sr 83%"}, {"frequency_cm-1": 154, "symmetry": "B2 (∥ b)", "relative_intensity": 0, "raman_active": true, "kinetic_energy": "Sr 79%, Ta 19%"}, {"frequency_cm-1": 155, "symmetry": "B1 (∥ a)", "relative_intensity": 3, "raman_active": true, "kinetic_energy": "Sr 82%"}, {"frequency_cm-1": 162, "symmetry": "A2", "relative_intensity": null, "raman_active": true, "kinetic_energy": "Ta 47%, Sr 46%"}, {"frequency_cm-1": 166, "symmetry": "B2 (∥ b)", "relative_intensity": 2, "raman_active": true, "kinetic_energy": "Ta 47%, Sr 43%"}, {"frequency_cm-1": 178, "symmetry": "A1 (∥ c)", "relative_intensity": 0, "raman_active": true, "kinetic_energy": "Sr 92%"}, {"frequency_cm-1": 187, "symmetry": "A1 (∥ c)", "relative_intensity": 0, "raman_active": true, "kinetic_energy": "Ta 47%, Sr 46%"}, {"frequency_cm-1": 189, "symmetry": "B1 (∥ a)", "relative_intensity": 4, "raman_active": true, "kinetic_energy": "Sr 73%, Ta 24%"}, {"frequency_cm-1": 192, "symmetry": "B2 (∥ b)", "relative_intensity": 3, "raman_active": true, "kinetic_energy": "Sr 49%, Ta 38%"}, {"frequency_cm-1": 242, "symmetry": "A2", "relative_intensity": null, "raman_active": true, "kinetic_energy": "N 88%"}, {"frequency_cm-1": 269, "symmetry": "B1 (∥ a)", "relative_intensity": 2, "raman_active": true, "kinetic_energy": "N 98%"}, {"frequency_cm-1": 296, "symmetry": "A1 (∥ c)", "relative_intensity": 21, "raman_active": true, "kinetic_energy": "N 86%"}, {"frequency_cm-1": 338, "symmetry": "B1 (∥ a)", "relative_intensity": 7, "raman_active": true, "kinetic_energy": "N 99%"}, {"frequency_cm-1": 341, "symmetry": "B2 (∥ b)", "relative_intensity": 0, "raman_active": true, "kinetic_energy": "N 83%"}, {"frequency_cm-1": 348, "symmetry": "A2", "relative_intensity": null, "raman_active": true, "kinetic_energy": "N 96%"}, {"frequency_cm-1": 386, "symmetry": "B2 (∥ b)", "relative_intensity": 12, "raman_active": true, "kinetic_energy": "N 95%"}, {"frequency_cm-1": 397, "symmetry": "A2", "relative_intensity": null, "raman_active": true, "kinetic_energy": "N 99%"}, {"frequency_cm-1": 403, "symmetry": "A1 (∥ c)", "relative_intensity": 0, "raman_active": true, "kinetic_energy": "N 96%"}, {"frequency_cm-1": 412, "symmetry": "B1 (∥ a)", "relative_intensity": 7, "raman_active": true, "kinetic_energy": "N 95%"}, {"frequency_cm-1": 482, "symmetry": "A1 (∥ c)", "relative_intensity": 12, "raman_active": true, "kinetic_energy": "N 90%"}, {"frequency_cm-1": 548, "symmetry": "B2 (∥ b)", "relative_intensity": 17, "raman_active": true, "kinetic_energy": "N 91%"}, {"frequency_cm-1": 656, "symmetry": "B1 (∥ a)", "relative_intensity": 100, "raman_active": true, "kinetic_energy": "N 91%", "motion": "stretches Ta–N"}, {"frequency_cm-1": 657, "symmetry": "A2", "relative_intensity": null, "raman_active": true, "kinetic_energy": "N 91%", "motion": "stretches Ta–N"}, {"frequency_cm-1": 662, "symmetry": "B2 (∥ b)", "relative_intensity": 75, "raman_active": true, "kinetic_energy": "N 93%", "motion": "stretches Ta–N"}, {"frequency_cm-1": 692, "symmetry": "A1 (∥ c)", "relative_intensity": 71, "raman_active": true, "kinetic_energy": "N 95%", "motion": "stretches Ta–N"}, {"frequency_cm-1": 800, "symmetry": "A1 (∥ c)", "relative_intensity": 2, "raman_active": true, "kinetic_energy": "N 98%", "motion": "stretches Ta–N"}, {"frequency_cm-1": 885, "symmetry": "B2 (∥ b)", "relative_intensity": 1, "raman_active": true, "kinetic_energy": "N 100%", "motion": "stretches Ta–N"}]}, "structure": {"cell": {"a": 11.783, "b": 6.869, "c": 5.579}, "sites": [["Sr", "8b", 0.1612, 0.1703, 0], ["Ta", "4a", 0, 0.345, 0.4732], ["N", "4a", 0, 0.3933, 0.1271], ["N", "8b", 0.1366, 0.198, 0.5318]], "relaxed_in": "r²SCAN", "starting_structure": "a guess, made by putting other elements into another crystal's structure, and relaxing or resizing it with learned potentials"}, "ground_state": {"method": "r²SCAN", "program": "dft", "energy_above_hull_meV_per_atom": 0, "magnetic_order": "none"}, "notes_on_the_results": {"notes": ["The Born charges, as means over directions and each element's atoms, are 2.35 for Sr, 3.41 for Ta and −2.71 for N. A line's dipole needn't follow from the mean Born charges, since their principal values run from −4.99 to −1.08 for N."]}, "run_times": {"this_property": ["r²SCAN DFPT Γ-point phonons, permittivity and Born charges with their ground state (12 atoms, 72 k-points, further k-points of its own for the field's response): 28 s on 16 vCPUs (AMD EPYC)."]}}